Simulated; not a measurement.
{"formula": "BaPbO2", "space_group": "P2_1/c", "property": "Bader charges", "method": {"name": "r²SCAN, with Bader's analysis of the density", "program": "our DFT code", "known_error": "In our tests on over 100 crystals, our DFT code's and VASP's mean charges of an element differed by 0.01 e in the median, and by about 0.3 e at most, in perchlorates, where our DFT code's match a calculation with all the electrons."}, "notes": ["Sites are numbered by element in the order of the structure's list, and are given only where an element's atoms differ by 0.05 e or more.", "A Bader charge is not an oxidation state: in a salt it's usually smaller, and in an alloy it also counts how the atoms share the space.", "Our own script averages the atoms' charges, and gives any maximum of the density on a bond between two like atoms of a non-metal or metalloid to those atoms.", "The values leave out spin–orbit coupling.", "The remaining notes are on the crystal's structure and ground state.", "The gap in r²SCAN is typically 20 to 30% too narrow, by our tests."], "caution": "The crystal's structure or ground state is in some doubt; see the notes after the results.", "structure": {"cell": {"a": 5.33, "b": 11.065, "c": 5.489, "beta": 91.97}, "sites": [["Ba", "4e", 0.0127, 0.1273, 0.2529], ["Pb", "4e", 0.4963, 0.6278, 0.7422], ["O", "4e", 0.0872, 0.1249, 0.7442], ["O", "4e", 0.4759, 0.6769, 0.1369]], "relaxed_in": "r²SCAN", "starting_structure": "a guess, made by putting other elements into another crystal's structure, and relaxing or resizing it with learned potentials"}, "values": {"mean_charges_e": {"Ba": 1.54, "Pb": 1.13, "O": -1.34}, "charges_of_unlike_sites_e": {"O1": -1.38, "O2": -1.3}, "mean_basin_volumes_Å3": {"Ba": 24.6, "Pb": 24.6, "O": 15.8}}, "ground_state": {"method": "r²SCAN", "program": "our DFT code", "energy_above_hull_meV_per_atom": 33, "magnetic_order": "none"}, "notes_on_the_results": {"notes": ["The remaining notes are on the crystal's structure and ground state.", "The crystal lies 33 meV per atom above another structure of this formula, one from our own calculations in space group P2_1/c too but with its atoms arranged differently."]}, "run_times": {"this_property": ["Our DFT code, r²SCAN single point with Bader charges (16 atoms, 128 k-points): 17 s on 16 vCPUs (Intel Xeon)."]}}